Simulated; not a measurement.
{"formula": "NaAc(SO4)2", "space_group": "P-1", "property": "effective masses", "method": {"name": "r²SCAN without spin–orbit coupling or phonons, as the bare bands' conductivity masses, averaged over each edge's carriers at 300 K", "program": "The DFT code and BoltzTraP2 26.3.1"}, "notes": ["A carrier's mass is the harmonic mean over directions.", "The distance to the next band is the least at one k-point, among the states within 0.1 eV of the edge.", "Coordinates of k are in the reciprocal axes of the conventional cell.", "The remaining notes are on the crystal's structure and ground state.", "The gap in r²SCAN is typically 20 to 30% too narrow, by our tests."], "caution": "Some of these results are doubtful; see the notes after them.", "structure": {"cell": {"a": 6.597, "b": 6.895, "c": 7.193, "alpha": 87.9, "beta": 88.19, "gamma": 77.23}, "sites": [["Na", "2i", 0.0793, 0.2016, 0.1532], ["Ac", "2i", 0.3776, 0.2747, 0.6785], ["S", "2i", 0.1227, 0.7007, 0.3378], ["S", "2i", 0.3928, 0.8037, 0.8252], ["O", "2i", 0.0179, 0.6238, 0.1863], ["O", "2i", 0.0337, 0.2427, 0.5106], ["O", "2i", 0.2151, 0.8682, 0.2735], ["O", "2i", 0.232, 0.9797, 0.878], ["O", "2i", 0.3022, 0.5431, 0.4042], ["O", "2i", 0.2933, 0.6368, 0.796], ["O", "2i", 0.4434, 0.2521, 0.0358], ["O", "2i", 0.4919, 0.8654, 0.6485]], "relaxed_in": "r²SCAN", "starting_structure": "a guess, made by putting other elements into another crystal's structure, and relaxing or resizing it with learned potentials"}, "values": {"electron_mass_mₑ": 0.49, "electron_masses_by_direction_mₑ": {"at 17° from [111]": 0.47, "at 17° from [10−1]": 0.49, "at 20° from [1−10]": 0.5}, "electron_density_of_states_mass_mₑ": 0.48, "effective_density_of_conduction_states_at_300_K_per_cm3": 8.4e+18, "conduction_bottom_at": "Γ", "distance_to_the_next_conduction_band_eV": 0.66, "hole_mass_mₑ": 6.4, "hole_masses_by_direction_mₑ": {"at 4° from b": 3.1, "at 15° from [101]": 8.1, "at 11° from [10−1]": 36}, "hole_density_of_states_mass_mₑ": 8.4, "effective_density_of_valence_states_at_300_K_per_cm3": 6.1e+20, "valence_top_at": "zone-boundary point k = (0.5, 0, 0.5)", "distance_to_the_next_valence_band_eV": 0.01}, "ground_state": {"method": "r²SCAN", "program": "dft", "energy_above_hull_meV_per_atom": 0, "magnetic_order": "none"}, "notes_on_the_results": {"notes": ["The remaining notes are on the crystal's structure and ground state.", "Learned potentials relaxed some other structures of this formula and put them higher, and DFT didn't calculate them, so one may still be lower."], "on_the_method": {"known_error": "We have no test on bands as narrow as its holes', whose masses depend strongly on the functional, and whose real carriers often hop as small polarons, while in our tests the electrons' masses of 12 semiconductors were 8% off HSE06's."}}, "run_times": {"this_property": ["r²SCAN single point with band energies, 5 runs (24 atoms, 36 k-points): from 17 s (bands at 91 k-points) to 77 s (bands at 320 k-points) on 16 vCPUs, summing to 3.6 min.", "BoltzTraP2, band interpolation and Boltzmann transport (24 atoms, 8 bands, 571 irreducible k-points): 8 s on 4 vCPUs (Intel Xeon).", "Together these used 59 vCPU-minutes."]}}